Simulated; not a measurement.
{"formula": "EuGe2I6", "space_group": "C2/m", "property": "effective masses", "method": {"name": "r²SCAN+rVV10 without spin–orbit coupling or phonons, as the bare bands' conductivity masses, averaged over each edge's carriers at 300 K", "program": "The DFT code and BoltzTraP2 26.3.1", "known_error": "We have no test on magnets or on bands as narrow as its holes', whose masses depend strongly on the functional, and whose real carriers often hop as small polarons."}, "notes": ["A carrier's mass is the harmonic mean over directions.", "The distance to the next band is the least at one k-point, among the states within 0.1 eV of the edge.", "A density-of-states mass is that of one band with both spins which would hold as many carriers.", "The moments are held in their order, which a real crystal may have lost at 300 K. Another order, even of nearly the same energy, can halve or double a heavy mass.", "Values are capped at 50 mₑ. A heavier mass is only rough, and the interpolation's noise can make it far too light.", "r²SCAN+rVV10 puts europium's filled 4f states too high, so the holes here may be theirs where a real crystal's aren't.", "Coordinates of k are in the reciprocal axes of the conventional cell.", "The remaining notes are on the crystal's structure and ground state.", "r²SCAN can make the volume of a compound of divalent Eu 5% too small.", "r²SCAN puts europium's filled 4f states too high, so the real gap may be much wider than r²SCAN's.", "The ground state's two gaps alone don't show whether spin–orbit coupling has inverted the bands.", "With spin–orbit coupling a gap in r²SCAN+rVV10 is usually too narrow, unless the bands are inverted, so it needn't be nearer the real one than the gap without.", "r²SCAN+rVV10 can choose the wrong magnetic order, or give one to a crystal that really has none."], "caution": "Some of these results are doubtful; see the notes after them.", "values": {"electron_mass_mₑ": 0.53, "electron_masses_by_direction_mₑ": {"along b": 0.22, "at 2° from c": 1.0, "at 2° from the normal to the bc plane": 11}, "electron_mass_within_layers_mₑ": 0.41, "electron_density_of_states_mass_mₑ": 1.0, "effective_density_of_conduction_states_at_300_K_per_cm3": 2.7e+19, "conduction_bottom_at": "zone-boundary point k = (0, 0, 0.5)", "distance_to_the_next_conduction_band_of_its_spin_eV": 0.28, "distance_to_the_conduction_bottom_of_the_other_spin_eV": 0.01, "hole_mass_mₑ": 13, "hole_masses_by_direction_mₑ": {"along b": 4.5, "along c": "over 50", "normal to the bc plane": "over 50"}, "hole_mass_within_layers_mₑ": 8.8, "hole_density_of_states_mass_mₑ": 8.5, "effective_density_of_valence_states_at_300_K_per_cm3": 6.2e+20, "valence_top_at": "zone-boundary point k = (0, 0, 0.5)", "distance_to_the_next_valence_band_of_its_spin_eV": 0.0, "distance_to_the_valence_top_of_the_other_spin_eV": 2.09}, "structure": {"cell": {"a": 18.599, "b": 4.348, "c": 8.746, "beta": 101.82}, "sites": [["Eu", "2a", 0, 0, 0], ["Ge", "4i", 0.33, 0, 0.66], ["I", "4i", 0.1766, 0, 0.1026], ["I", "4i", 0.1671, 0, 0.5792], ["I", "4i", 0.4978, 0, 0.732]], "relaxed_in": "r²SCAN+rVV10", "starting_structure": "a guess, made by putting other elements into another crystal's structure, and relaxing or resizing it with learned potentials"}, "ground_state": {"method": "r²SCAN+rVV10", "program": "dft", "energy_above_hull_meV_per_atom": 17, "magnetic_order": "ferromagnetic", "kind_of_order_is_decided_in_this_method": false}, "notes_on_the_results": {"notes": ["Spin–orbit coupling, which is left out, takes much of r²SCAN+rVV10's gap, so the real masses may be far from these, and even several times lighter.", "Holes, whose edge lies at the zone-boundary point k = (0, 0, 0.5): 4.47 mₑ along b, 190 along c and 2900 normal to the bc plane, with a harmonic mean of 13.1. Within the layers the mass runs from 4.47 mₑ along b to 460 at 22° from [101], with a harmonic mean of 8.84, or 8.20 with the heavier counted as 50. Their density-of-states mass, that of one band with both spins which would hold as many carriers as all their valleys do, is 8.46 mₑ. At the edge's own wavevector, the next band of its spin lies 0.09 eV lower. Among the states within 0.1 eV of the edge, that vertical distance falls to zero. The other spin's edge lies about 2.09 eV lower.", "The gap of these bands, 0.43 eV, is well under HSE06's, 2.24, so a light band's mass is probably too light.", "The remaining notes are on the crystal's structure and ground state.", "The magnetic order is undecided, since the lowest states are too close to rank with confidence."]}, "run_times": {"this_property": ["r²SCAN+rVV10 single point with band energies, 7 runs (9 atoms, 120 k-points, spin-polarised): from 10 s (bands at 1 k-point) to 74 s (bands at 262 k-points) on 16 vCPUs, summing to 5.4 min.", "BoltzTraP2, band interpolation and Boltzmann transport (9 atoms, 11 bands, 698 irreducible k-points): 26 s on 4 vCPUs (Intel Xeon).", "Together these used 88 vCPU-minutes."]}}